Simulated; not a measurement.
{"series": "Adsorption of SiMe3Cl on hydroxylated Al₂O₃, beyond DFT", "what_changes": "its form and face", "about": "These values are gathered from the members' own records, and the series may have further members that aren't given here. A pair of members is compared in the methods that have both. The methods disagree on it if two put it in opposite orders, each by more than any stated margin, and it's otherwise too close to tell if one is within that margin. Signs are counted likewise. A percentage is null where the mean size is within the margin. Agreement between methods doesn't show that they're right.", "quantities": [{"quantity": "adsorption energy, in eV", "methods_and_checks": ["Plane-wave PAW DFT, with one adsorbate in a periodic slab's cell. A learned potential proposed the poses, r²SCAN+rVV10 relaxed the best, and the other functionals took its lowest structure, which they relaxed again on metals and left as it was elsewhere, so another form may be lower in them. Each value is for the lowest structure found in which the adsorbate stays whole, counted from the clean slab and the free adsorbate, and is negative for binding. A member that reacted in every start, or in effect in its lowest structure, is missing. Reactions weren't searched for and no barrier was calculated, so a member with no remark on a lower product may be only metastable too. Members can also differ in their cell, as each one's coverage shows, and unlike surfaces in their slab's thickness and in how fully they're ended. The methods beyond DFT are single points on r²SCAN+rVV10's structures. The RPA takes the whole slab and PBEsol's orbitals, and rSE adds renormalised single excitations. A CCSD(T)-corrected value is RPA+rSE's on the slab, or failing that r²SCAN+rVV10's, plus CCSD(T)'s difference from it on a capped cluster."], "members": [{"member": "hydroxylated α-Al₂O₃(0001), with 15.3 bridging OH per nm²", "note": "0.7 per nm²; hydrogen-bonded; in r²SCAN+rVV10 its class is unchecked against measurements; in RPA+rSE its class is unchecked against measurements", "RPA+rSE": -0.47, "RPA": -0.35, "r²SCAN+rVV10": -0.54, "rev-vdW-DF2": -0.49, "RPBE-D3": -0.59, "HSE06-D3": -0.64, "ωB97M-V": -0.57}, {"member": "amorphous Al₂O₃ with 7.2 OH per nm²", "note": "0.9 per nm²; hydrogen-bonded; counted from a metastable form of the clean slab; the search also met a lower product of a reaction, at -1.61 eV in r²SCAN+rVV10; in r²SCAN+rVV10 its class is unchecked against measurements; in RPA+rSE its class is unchecked against measurements", "RPA+rSE": -0.65, "RPA": -0.45, "r²SCAN+rVV10": -0.71, "rev-vdW-DF2": -0.62, "RPBE-D3": -0.68, "HSE06-D3": -0.84, "ωB97M-V": -0.77}], "agreement": {"margin": 0.05, "all methods": {"on_each_member's_sign": {"agree": 2, "disagree": 0}, "on_each_pair's_order": {"agree": 1, "disagree": 0}}, "RPA against RPA+rSE": {"on_each_member's_sign": {"agree": 2, "disagree": 0}, "on_each_pair's_order": {"agree": 1, "disagree": 0}, "mean_difference": 0.16, "mean_absolute_difference_as_percent_of_the_mean_size": 28.6, "mean_absolute_difference_in_changes_between_members_as_percent_of_their_mean_size": 44.4}, "r²SCAN+rVV10 against RPA+rSE": {"on_each_member's_sign": {"agree": 2, "disagree": 0}, "on_each_pair's_order": {"agree": 1, "disagree": 0}, "mean_difference": -0.065, "mean_absolute_difference_as_percent_of_the_mean_size": 11.6, "mean_absolute_difference_in_changes_between_members_as_percent_of_their_mean_size": 5.6}, "rev-vdW-DF2 against RPA+rSE": {"on_each_member's_sign": {"agree": 2, "disagree": 0}, "on_each_pair's_order": {"agree": 1, "disagree": 0}, "mean_difference": 0.005, "mean_absolute_difference_as_percent_of_the_mean_size": 4.5, "mean_absolute_difference_in_changes_between_members_as_percent_of_their_mean_size": 27.8}, "RPBE-D3 against RPA+rSE": {"on_each_member's_sign": {"agree": 2, "disagree": 0}, "on_each_pair's_order": {"agree": 1, "disagree": 0}, "mean_difference": -0.075, "mean_absolute_difference_as_percent_of_the_mean_size": 13.4, "mean_absolute_difference_in_changes_between_members_as_percent_of_their_mean_size": 50.0}, "HSE06-D3 against RPA+rSE": {"on_each_member's_sign": {"agree": 2, "disagree": 0}, "on_each_pair's_order": {"agree": 1, "disagree": 0}, "mean_difference": -0.18, "mean_absolute_difference_as_percent_of_the_mean_size": 32.1, "mean_absolute_difference_in_changes_between_members_as_percent_of_their_mean_size": 11.1}, "ωB97M-V against RPA+rSE": {"on_each_member's_sign": {"agree": 2, "disagree": 0}, "on_each_pair's_order": {"agree": 1, "disagree": 0}, "mean_difference": -0.11, "mean_absolute_difference_as_percent_of_the_mean_size": 19.6, "mean_absolute_difference_in_changes_between_members_as_percent_of_their_mean_size": 11.1}}}]}